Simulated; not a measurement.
{"series": "Reactions of AlF3 in the gas: exchange at Al–F", "what_changes": "the other molecule", "about": "These values are gathered from the members' own records, and the series may have further members that aren't given here. A pair of members is compared in the methods that have both. The methods disagree on it if two put it in opposite orders, each by more than any stated margin, and it's otherwise too close to tell if one is within that margin. Signs are counted likewise. A percentage is null where the mean size is within the margin. Agreement between methods doesn't show that they're right.", "quantities": [{"quantity": "the reaction's enthalpy at 298 K, in kJ/mol", "methods_and_checks": ["Single points in def2-TZVPD in PySCF, on ωB97X-D3(BJ) structures (or in a few cases ωB97X-V's) that the learned potential OrbMol-v2 proposed, with harmonic thermal terms. Each is one reaction of free molecules in the gas, which was listed by rule, and the pair may react faster in another way. Against measurements on small molecules, ωB97M-V missed three of our five marks. Its reaction enthalpies are off by 7 kJ/mol on average (8%) in 27 cases with no transition metal, which passed, and by 20 (24%) in 14 with one, which missed. Its 16 rates of abstraction are off threefold on average, which passed. Its 12 other rates are off twentyfold, and their changes between like cases by 106%, which missed. The worst are its only two of transition metals: Ti(NMe2)4 with NH3 is ten million times too slow, for no known reason, and Fe(CO)4 with H2, which changes spin, 20,000 times too fast. Its 20 activation energies are off by 7 kJ/mol (42%), which missed. In that order CCSD(T), which lacks that Ti case, is off by 6%, 16%, elevenfold, eightfold and 21%. Four more cases have no calculated rate. Nearly all the rates are of silanes and germanes, and none is of Mo, W, Ru, Rh or Ir, nor of an exchange between centres, a silylation, an addition to an oxo or a transfer of O."], "members": [{"member": "AlF3 + (CH3)2NNH2 → Al(CH3N(CH3)NH)F2 + HF", "note": "Its own record has doubts.", "ωB97M-V": 54.2, "PW6B95-D3(BJ)": 53.0, "PBE0-D3(BJ)": 52.2, "r²SCAN-D4": 54.3}, {"member": "AlF3 + (CH3)3CNH2 → Al((CH3)3CNH)F2 + HF", "note": "Its own record has doubts.", "ωB97M-V": 75.7, "PW6B95-D3(BJ)": 75.1, "PBE0-D3(BJ)": 72.4, "r²SCAN-D4": 78.6}, {"member": "AlF3 + Al(C2H5)3 → Al(C2H5)F2 + Al(C2H5)2F", "note": "Its own record has doubts.", "ωB97M-V": -38.2, "PW6B95-D3(BJ)": -39.2, "PBE0-D3(BJ)": -37.7, "r²SCAN-D4": -36.5}, {"member": "AlF3 + Al(CH3)2Cl → AlClF2 + Al(CH3)2F", "note": "Its own record has doubts.", "ωB97M-V": -0.8, "PW6B95-D3(BJ)": -0.5, "PBE0-D3(BJ)": 0.5, "r²SCAN-D4": -0.6}, {"member": "AlF3 + Al(CH3)3 → Al(CH3)F2 + Al(CH3)2F", "note": "Its own record has doubts.", "ωB97M-V": -40.4, "PW6B95-D3(BJ)": -40.8, "PBE0-D3(BJ)": -39.4, "r²SCAN-D4": -38.3}, {"member": "AlF3 + Al(N(CH3)2)3 → Al(N(CH3)2)F2 + Al(N(CH3)2)2F", "note": "Its own record has doubts.", "ωB97M-V": -25.2, "PW6B95-D3(BJ)": -25.5, "PBE0-D3(BJ)": -25.9, "r²SCAN-D4": -25.8}, {"member": "AlF3 + AlCl3 → AlClF2 + AlCl2F", "note": "Its own record has doubts.", "ωB97M-V": -1.5, "PW6B95-D3(BJ)": -0.6, "PBE0-D3(BJ)": -0.2, "r²SCAN-D4": -2.0}, {"member": "AlF3 + AlH(CH3)2 → AlHF2 + Al(CH3)2F", "note": "Its own record has doubts.", "ωB97M-V": -33.2, "PW6B95-D3(BJ)": -32.8, "PBE0-D3(BJ)": -31.5, "r²SCAN-D4": -30.3}, {"member": "AlF3 + AlH3 → AlHF2 + AlH2F", "note": "Its own record has doubts.", "ωB97M-V": -25.0, "PW6B95-D3(BJ)": -24.5, "PBE0-D3(BJ)": -23.1, "r²SCAN-D4": -21.8}, {"member": "AlF3 + AlI3 → AlF2I + AlFI2", "note": "Its own record has doubts.", "ωB97M-V": 0.8, "PW6B95-D3(BJ)": 4.7, "PBE0-D3(BJ)": 4.9, "r²SCAN-D4": 0.4}, {"member": "AlF3 + BBr3 → AlBrF2 + BBr2F", "note": "Its own record has doubts.", "ωB97M-V": -47.9, "PW6B95-D3(BJ)": -45.4, "PBE0-D3(BJ)": -44.9, "r²SCAN-D4": -46.3}, {"member": "AlF3 + BCl3 → AlClF2 + BCl2F", "ωB97M-V": -39.2, "PW6B95-D3(BJ)": -38.2, "PBE0-D3(BJ)": -37.2, "r²SCAN-D4": -38.7}, {"member": "AlF3 + BH3 → AlHF2 + BH2F", "ωB97M-V": 13.1, "PW6B95-D3(BJ)": 10.0, "PBE0-D3(BJ)": 10.7, "r²SCAN-D4": 17.1}, {"member": "AlF3 + CH3C(O)OH → Al(CH3C(O)O)F2 + HF", "note": "Its own record has doubts.", "ωB97M-V": -51.1, "PW6B95-D3(BJ)": -52.4, "PBE0-D3(BJ)": -52.2, "r²SCAN-D4": -51.3}, {"member": "AlF3 + CH3CH(CH3)OH → Al(CH3CH(CH3)O)F2 + HF", "note": "Its own record has doubts.", "ωB97M-V": 37.3, "PW6B95-D3(BJ)": 36.8, "PBE0-D3(BJ)": 36.2, "r²SCAN-D4": 38.9}, {"member": "AlF3 + CH3CH2OH → Al(CH3CH2O)F2 + HF", "note": "Its own record has doubts.", "ωB97M-V": 39.6, "PW6B95-D3(BJ)": 39.2, "PBE0-D3(BJ)": 38.4, "r²SCAN-D4": 41.2}, {"member": "AlF3 + CH3OH → Al(CH3O)F2 + HF", "note": "Its own record has doubts.", "ωB97M-V": 40.9, "PW6B95-D3(BJ)": 41.0, "PBE0-D3(BJ)": 40.1, "r²SCAN-D4": 42.7}, {"member": "AlF3 + CH3SH → Al(CH3S)F2 + HF", "ωB97M-V": 72.8, "PW6B95-D3(BJ)": 70.5, "PBE0-D3(BJ)": 63.5, "r²SCAN-D4": 72.6}, {"member": "AlF3 + Ga(CH3)3 → Al(CH3)F2 + Ga(CH3)2F", "note": "Its own record has doubts.", "ωB97M-V": 30.1, "PW6B95-D3(BJ)": 28.0, "PBE0-D3(BJ)": 28.9, "r²SCAN-D4": 30.0}, {"member": "AlF3 + GeH4 → AlHF2 + GeH3F", "ωB97M-V": 108.7, "PW6B95-D3(BJ)": 108.7, "PBE0-D3(BJ)": 110.1, "r²SCAN-D4": 114.9}, {"member": "AlF3 + H2O2 → Al(OOH)F2 + HF", "note": "Its own record has doubts.", "ωB97M-V": 25.2, "PW6B95-D3(BJ)": 23.8, "PBE0-D3(BJ)": 26.6, "r²SCAN-D4": 21.9}, {"member": "AlF3 + HBr → AlBrF2 + HF", "note": "Its own record has doubts.", "ωB97M-V": 25.8, "PW6B95-D3(BJ)": 24.9, "PBE0-D3(BJ)": 19.3, "r²SCAN-D4": 27.1}, {"member": "AlF3 + HCOOH → Al(HCOO)F2 + HF", "note": "Its own record has doubts.", "ωB97M-V": -36.9, "PW6B95-D3(BJ)": -37.6, "PBE0-D3(BJ)": -37.3, "r²SCAN-D4": -36.7}, {"member": "AlF3 + HCl → AlClF2 + HF", "note": "Its own record has doubts.", "ωB97M-V": 23.9, "PW6B95-D3(BJ)": 23.4, "PBE0-D3(BJ)": 18.9, "r²SCAN-D4": 24.7}, {"member": "AlF3 + HI → AlF2I + HF", "note": "Its own record has doubts.", "ωB97M-V": 37.6, "PW6B95-D3(BJ)": 35.0, "PBE0-D3(BJ)": 28.1, "r²SCAN-D4": 38.4}, {"member": "AlF3 + HN(CH3)2 → Al(N(CH3)2)F2 + HF", "note": "Its own record has doubts.", "ωB97M-V": 77.5, "PW6B95-D3(BJ)": 77.9, "PBE0-D3(BJ)": 74.0, "r²SCAN-D4": 80.4}, {"member": "AlF3 + In(CH3)3 → Al(CH3)F2 + In(CH3)2F", "note": "Its own record has doubts.", "ωB97M-V": 41.7, "PW6B95-D3(BJ)": 38.8, "PBE0-D3(BJ)": 39.2, "r²SCAN-D4": 37.8}, {"member": "AlF3 + N2H4 → Al(NH2NH)F2 + HF", "note": "Its own record has doubts.", "ωB97M-V": 64.0, "PW6B95-D3(BJ)": 62.7, "PBE0-D3(BJ)": 61.4, "r²SCAN-D4": 62.7}, {"member": "AlF3 + PH3 → Al(PH2)F2 + HF", "ωB97M-V": 123.3, "PW6B95-D3(BJ)": 119.8, "PBE0-D3(BJ)": 109.3, "r²SCAN-D4": 123.6}, {"member": "AlF3 + Si(CH3)3(N(CH3)2) → Al(N(CH3)2)F2 + SiF(CH3)3", "note": "Its own record has doubts.", "ωB97M-V": -18.7, "PW6B95-D3(BJ)": -21.4, "PBE0-D3(BJ)": -18.4, "r²SCAN-D4": -21.8}, {"member": "AlF3 + Si2Cl6 → Al(SiCl3)F2 + SiCl3F", "ωB97M-V": 26.1, "PW6B95-D3(BJ)": 27.3, "PBE0-D3(BJ)": 29.8, "r²SCAN-D4": 28.3}, {"member": "AlF3 + Si2H6 → Al(SiH3)F2 + SiH3F", "ωB97M-V": 34.6, "PW6B95-D3(BJ)": 34.4, "PBE0-D3(BJ)": 36.8, "r²SCAN-D4": 40.6}, {"member": "AlF3 + Si2H6 → AlHF2 + SiH3SiH2F", "ωB97M-V": 45.6, "PW6B95-D3(BJ)": 47.1, "PBE0-D3(BJ)": 49.2, "r²SCAN-D4": 52.1}, {"member": "AlF3 + SiCl(CH3)3 → AlClF2 + SiF(CH3)3", "note": "Its own record has doubts.", "ωB97M-V": -17.2, "PW6B95-D3(BJ)": -17.0, "PBE0-D3(BJ)": -14.4, "r²SCAN-D4": -18.4}, {"member": "AlF3 + SiCl4 → AlClF2 + SiCl3F", "ωB97M-V": -29.5, "PW6B95-D3(BJ)": -27.9, "PBE0-D3(BJ)": -26.3, "r²SCAN-D4": -31.5}, {"member": "AlF3 + SiH(CH3)3 → AlHF2 + SiF(CH3)3", "ωB97M-V": 6.9, "PW6B95-D3(BJ)": 9.6, "PBE0-D3(BJ)": 11.1, "r²SCAN-D4": 11.8}, {"member": "AlF3 + SiH2Cl2 → Al(SiHCl2)F2 + HF", "ωB97M-V": 176.6, "PW6B95-D3(BJ)": 167.9, "PBE0-D3(BJ)": 155.8, "r²SCAN-D4": 175.9}, {"member": "AlF3 + SiH2Cl2 → AlClF2 + SiH2ClF", "note": "Its own record has doubts.", "ωB97M-V": -22.2, "PW6B95-D3(BJ)": -21.0, "PBE0-D3(BJ)": -19.2, "r²SCAN-D4": -22.6}, {"member": "AlF3 + SiH2Cl2 → AlHF2 + SiHCl2F", "ωB97M-V": 17.6, "PW6B95-D3(BJ)": 20.5, "PBE0-D3(BJ)": 21.8, "r²SCAN-D4": 21.5}, {"member": "AlF3 + SiH2I2 → AlF2I + SiH2FI", "note": "Its own record has doubts.", "ωB97M-V": -20.3, "PW6B95-D3(BJ)": -17.1, "PBE0-D3(BJ)": -15.1, "r²SCAN-D4": -19.4}, {"member": "AlF3 + SiH3N(CH3)2 → Al(N(CH3)2)F2 + SiH3F", "note": "Its own record has doubts.", "ωB97M-V": -0.3, "PW6B95-D3(BJ)": -1.1, "PBE0-D3(BJ)": 1.4, "r²SCAN-D4": -0.8}, {"member": "AlF3 + SiH4 → Al(SiH3)F2 + HF", "ωB97M-V": 165.7, "PW6B95-D3(BJ)": 158.2, "PBE0-D3(BJ)": 145.2, "r²SCAN-D4": 165.0}, {"member": "AlF3 + SiHCl3 → Al(SiCl3)F2 + HF", "ωB97M-V": 174.6, "PW6B95-D3(BJ)": 165.7, "PBE0-D3(BJ)": 154.0, "r²SCAN-D4": 173.7}, {"member": "AlF3 + SnCl4 → AlClF2 + SnCl3F", "ωB97M-V": 52.9, "PW6B95-D3(BJ)": 55.0, "PBE0-D3(BJ)": 54.4, "r²SCAN-D4": 49.9}, {"member": "AlF3 + TiCl4 → AlClF2 + TiCl3F", "ωB97M-V": -5.2, "PW6B95-D3(BJ)": 2.0, "PBE0-D3(BJ)": -1.6, "r²SCAN-D4": -3.1}, {"member": "AlF3 + Zn(C2H5)2 → Al(C2H5)F2 + Zn(C2H5)F", "note": "Its own record has doubts.", "ωB97M-V": 47.9, "PW6B95-D3(BJ)": 46.8, "PBE0-D3(BJ)": 46.2, "r²SCAN-D4": 49.5}], "agreement": {"margin": 4.0, "all methods": {"on_each_member's_sign": {"agree": 41, "disagree": 0, "too_close_to_tell": 5}, "on_each_pair's_order": {"agree": 959, "disagree": 1, "too_close_to_tell": 75}}, "PW6B95-D3(BJ) against ωB97M-V": {"on_each_member's_sign": {"agree": 41, "disagree": 0, "too_close_to_tell": 5}, "on_each_pair's_order": {"agree": 975, "disagree": 0, "too_close_to_tell": 60}, "mean_difference": -0.502, "mean_absolute_difference_as_percent_of_the_mean_size": 4.3, "mean_absolute_difference_in_changes_between_members_as_percent_of_their_mean_size": 4.9}, "PBE0-D3(BJ) against ωB97M-V": {"on_each_member's_sign": {"agree": 41, "disagree": 0, "too_close_to_tell": 5}, "on_each_pair's_order": {"agree": 970, "disagree": 0, "too_close_to_tell": 65}, "mean_difference": -1.56, "mean_absolute_difference_as_percent_of_the_mean_size": 9.1, "mean_absolute_difference_in_changes_between_members_as_percent_of_their_mean_size": 10.1}, "r²SCAN-D4 against ωB97M-V": {"on_each_member's_sign": {"agree": 41, "disagree": 0, "too_close_to_tell": 5}, "on_each_pair's_order": {"agree": 970, "disagree": 0, "too_close_to_tell": 65}, "mean_difference": 0.909, "mean_absolute_difference_as_percent_of_the_mean_size": 4.2, "mean_absolute_difference_in_changes_between_members_as_percent_of_their_mean_size": 4.3}}}, {"quantity": "the enthalpy of the fastest path's highest saddle over the free reactants at 298 K, in kJ/mol", "methods_and_checks": ["Single points in def2-TZVPD in PySCF, on ωB97X-D3(BJ) structures (or in a few cases ωB97X-V's) that the learned potential OrbMol-v2 proposed, with harmonic thermal terms. Each is one reaction of free molecules in the gas, which was listed by rule, and the pair may react faster in another way. Against measurements on small molecules, ωB97M-V missed three of our five marks. Its reaction enthalpies are off by 7 kJ/mol on average (8%) in 27 cases with no transition metal, which passed, and by 20 (24%) in 14 with one, which missed. Its 16 rates of abstraction are off threefold on average, which passed. Its 12 other rates are off twentyfold, and their changes between like cases by 106%, which missed. The worst are its only two of transition metals: Ti(NMe2)4 with NH3 is ten million times too slow, for no known reason, and Fe(CO)4 with H2, which changes spin, 20,000 times too fast. Its 20 activation energies are off by 7 kJ/mol (42%), which missed. In that order CCSD(T), which lacks that Ti case, is off by 6%, 16%, elevenfold, eightfold and 21%. Four more cases have no calculated rate. Nearly all the rates are of silanes and germanes, and none is of Mo, W, Ru, Rh or Ir, nor of an exchange between centres, a silylation, an addition to an oxo or a transfer of O."], "members": [{"member": "AlF3 + BBr3 → AlBrF2 + BBr2F", "note": "Its own record has doubts.", "ωB97M-V": -76.2, "PW6B95-D3(BJ)": -74.6, "PBE0-D3(BJ)": -74.7, "r²SCAN-D4": -77.6}, {"member": "AlF3 + CH3C(O)OH → Al(CH3C(O)O)F2 + HF", "note": "Its own record has doubts.", "ωB97M-V": -59.4, "PW6B95-D3(BJ)": -58.2, "PBE0-D3(BJ)": -57.8, "r²SCAN-D4": -63.7}, {"member": "AlF3 + H2O2 → Al(OOH)F2 + HF", "note": "Its own record has doubts.", "ωB97M-V": -5.9, "PW6B95-D3(BJ)": -3.8, "PBE0-D3(BJ)": -3.4, "r²SCAN-D4": -10.5}, {"member": "AlF3 + HBr → AlBrF2 + HF", "note": "Its own record has doubts.", "ωB97M-V": -20.0, "PW6B95-D3(BJ)": -21.8, "PBE0-D3(BJ)": -31.3, "r²SCAN-D4": -37.0}, {"member": "AlF3 + HCOOH → Al(HCOO)F2 + HF", "note": "Its own record has doubts.", "ωB97M-V": -49.8, "PW6B95-D3(BJ)": -48.2, "PBE0-D3(BJ)": -47.6, "r²SCAN-D4": -53.5}, {"member": "AlF3 + HCl → AlClF2 + HF", "note": "Its own record has doubts.", "ωB97M-V": -24.4, "PW6B95-D3(BJ)": -25.0, "PBE0-D3(BJ)": -34.3, "r²SCAN-D4": -41.0}, {"member": "AlF3 + HI → AlF2I + HF", "note": "Its own record has doubts.", "ωB97M-V": -5.2, "PW6B95-D3(BJ)": -9.5, "PBE0-D3(BJ)": -19.5, "r²SCAN-D4": -24.3}, {"member": "AlF3 + PH3 → Al(PH2)F2 + HF", "ωB97M-V": 90.1, "PW6B95-D3(BJ)": 85.1, "PBE0-D3(BJ)": 68.7, "r²SCAN-D4": 70.7}, {"member": "AlF3 + Si(CH3)3(N(CH3)2) → Al(N(CH3)2)F2 + SiF(CH3)3", "note": "Its own record has doubts.", "ωB97M-V": -57.5, "PW6B95-D3(BJ)": -60.0, "PBE0-D3(BJ)": -53.0, "r²SCAN-D4": -60.3}, {"member": "AlF3 + Si2H6 → Al(SiH3)F2 + SiH3F", "ωB97M-V": 70.9, "PW6B95-D3(BJ)": 62.5, "PBE0-D3(BJ)": 62.8, "r²SCAN-D4": 60.6}, {"member": "AlF3 + Si2H6 → AlHF2 + SiH3SiH2F", "ωB97M-V": 29.5, "PW6B95-D3(BJ)": 24.0, "PBE0-D3(BJ)": 25.7, "r²SCAN-D4": 23.9}, {"member": "AlF3 + SiCl(CH3)3 → AlClF2 + SiF(CH3)3", "note": "Its own record has doubts.", "ωB97M-V": -27.5, "PW6B95-D3(BJ)": -28.5, "PBE0-D3(BJ)": -23.3, "r²SCAN-D4": -29.5}, {"member": "AlF3 + SiCl4 → AlClF2 + SiCl3F", "ωB97M-V": 2.9, "PW6B95-D3(BJ)": -0.2, "PBE0-D3(BJ)": 4.1, "r²SCAN-D4": -0.9}, {"member": "AlF3 + SiH(CH3)3 → AlHF2 + SiF(CH3)3", "ωB97M-V": 6.0, "PW6B95-D3(BJ)": 2.5, "PBE0-D3(BJ)": 3.4, "r²SCAN-D4": 0.2}, {"member": "AlF3 + SiH2Cl2 → Al(SiHCl2)F2 + HF", "ωB97M-V": 168.5, "PW6B95-D3(BJ)": 159.0, "PBE0-D3(BJ)": 147.6, "r²SCAN-D4": 152.1}, {"member": "AlF3 + SiH2Cl2 → AlClF2 + SiH2ClF", "note": "Its own record has doubts.", "ωB97M-V": -20.2, "PW6B95-D3(BJ)": -22.8, "PBE0-D3(BJ)": -19.4, "r²SCAN-D4": -23.6}, {"member": "AlF3 + SiH2Cl2 → AlHF2 + SiHCl2F", "ωB97M-V": 28.8, "PW6B95-D3(BJ)": 23.4, "PBE0-D3(BJ)": 23.3, "r²SCAN-D4": 19.8}, {"member": "AlF3 + SiH2I2 → AlF2I + SiH2FI", "note": "Its own record has doubts.", "ωB97M-V": -9.3, "PW6B95-D3(BJ)": -15.5, "PBE0-D3(BJ)": -11.6, "r²SCAN-D4": -13.5}, {"member": "AlF3 + SiH4 → Al(SiH3)F2 + HF", "ωB97M-V": 160.0, "PW6B95-D3(BJ)": 152.3, "PBE0-D3(BJ)": 134.0, "r²SCAN-D4": 136.8}, {"member": "AlF3 + SiHCl3 → Al(SiCl3)F2 + HF", "ωB97M-V": 167.8, "PW6B95-D3(BJ)": 158.1, "PBE0-D3(BJ)": 147.0, "r²SCAN-D4": 151.2}, {"member": "AlF3 + Zn(C2H5)2 → Al(C2H5)F2 + Zn(C2H5)F", "note": "Its own record has doubts.", "ωB97M-V": -92.8, "PW6B95-D3(BJ)": -99.9, "PBE0-D3(BJ)": -92.6, "r²SCAN-D4": -99.2}], "agreement": {"margin": 4.0, "all methods": {"on_each_member's_sign": {"agree": 18, "disagree": 0, "too_close_to_tell": 3}, "on_each_pair's_order": {"agree": 194, "disagree": 2, "too_close_to_tell": 14}}, "PW6B95-D3(BJ) against ωB97M-V": {"on_each_member's_sign": {"agree": 18, "disagree": 0, "too_close_to_tell": 3}, "on_each_pair's_order": {"agree": 199, "disagree": 0, "too_close_to_tell": 11}, "mean_difference": -3.69, "mean_absolute_difference_as_percent_of_the_mean_size": 7.7, "mean_absolute_difference_in_changes_between_members_as_percent_of_their_mean_size": 5.1}, "PBE0-D3(BJ) against ωB97M-V": {"on_each_member's_sign": {"agree": 18, "disagree": 0, "too_close_to_tell": 3}, "on_each_pair's_order": {"agree": 196, "disagree": 2, "too_close_to_tell": 12}, "mean_difference": -6.1, "mean_absolute_difference_as_percent_of_the_mean_size": 14.1, "mean_absolute_difference_in_changes_between_members_as_percent_of_their_mean_size": 12.6}, "r²SCAN-D4 against ωB97M-V": {"on_each_member's_sign": {"agree": 19, "disagree": 0, "too_close_to_tell": 2}, "on_each_pair's_order": {"agree": 198, "disagree": 2, "too_close_to_tell": 10}, "mean_difference": -9.31, "mean_absolute_difference_as_percent_of_the_mean_size": 16.7, "mean_absolute_difference_in_changes_between_members_as_percent_of_their_mean_size": 9.1}}}]}